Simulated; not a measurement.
{"reaction": "InH(CH3)2 + BH3 → InH2(CH3) + BH2CH3", "what": "Exchange of ligands in the gas: CH3 on In changes places with H on the B of BH3.", "about": "One reaction of two uncharged molecules in the gas. The first is a precursor for atomic layer or chemical vapour deposition, a fragment of one or the product of its earlier exchanges, and the other a co-reactant, etchant, by-product or radical that it may meet. Such reactions run where doses overlap, and are only analogues of those on a surface. The reaction was listed by rule, so the same pair may react faster in another way, and its molecules may never have been made. Each is taken as a monomer, though some, such as BH3 and many of Al's, dimerise. Formulas show which atoms are joined, and no multiple bonds.", "method": {"program": "PySCF 2.15.1, in Gaussian basis sets with density fitting. Elements beyond Kr have scalar-relativistic core potentials, and lighter ones no relativity.", "search": "The learned potential OrbMol-v2 searched each molecule's shapes, conformers and spins. It sought the path from random guesses with the bonds half made, and by drawing the free molecules together, and followed each saddle down on both sides. Isomers of one complex are taken to interconvert freely.", "structures": "The lowest few forms of each molecule and the lowest path's saddles were relaxed in ωB97X-D3(BJ), in def2-TZVP with def2-SVP on C and H. So were that path's intermediates, and the reactants' complex and the deepest one where the potential binds them by over 34 kJ/mol, in one whole spin. That functional also gave the harmonic vibrations (by finite differences), the dipoles, the Mayer bond orders and the Hirshfeld charges, whose free atoms are spherical, spin-restricted Hartree–Fock ones.", "energies": "Single points on those structures in def2-TZVPD, with no counterpoise correction. ωB97M-V is the main method, and each molecule has the spin that is lowest in it. Open shells are unrestricted, and so is a singlet saddle, pair's complex or molecule with a partly filled d shell, where ωB97X-D3(BJ) finds that lower. Those states were tested for stability only in that functional, from which the others start. The d⁰ molecules of Cr, Ru and Os were tested too, unless a doubt says otherwise, but are taken as open shells only where all four functionals prefer that by 8 kJ/mol or more, since exact exchange favours it. Other singlet molecules are restricted and untested. r²SCAN has no exact exchange, and usually puts barriers too low. Spin–orbit coupling is left out, but for the levels of free O, OH and halogen atoms, which are from separate first-order PBE0 runs in our DFT code.", "CCSD(T)": "On restricted Hartree–Fock orbitals with a frozen core, in def2-TZVPP, plus MP2's change on going to def2-QZVPP. It isn't extrapolated to a complete basis. Transition metals' outer s and p shells, and the d shells of Ga to Br and In to I, are correlated in these valence bases with no counterpoise correction, which overbinds their saddles and complexes (by up to 26 kJ/mol, or 39%, in a few tests in MP2).", "thermal_terms": "Ideal gases at 1 bar, of rigid rotors with unscaled harmonic vibrations, each in one conformer. The entropy of modes under about 100 cm⁻¹ is damped by Grimme's formula. All the methods share these terms.", "rates": "Transition-state theory from the free reactants over each saddle, with Eckart's tunnelling. That is in series with their meeting, as hard spheres 5 Å across, and with the products' parting, by detailed balance with such a meeting (or for a single product, with its falling apart at kT/h). They're forward rates, in the limit of high pressure, with any complex in a steady state. An error of 10 kJ/mol changes one eightfold at 300 °C. The shared entropies' error can be tenfold too, and isn't in the spread."}, "known_errors": ["Against measurements on small molecules, ωB97M-V missed three of our five marks. Its reaction enthalpies are off by 7 kJ/mol on average (8%) in 27 cases with no transition metal, which passed, and by 20 (24%) in 14 with one, which missed. Its 16 rates of abstraction are off threefold on average, which passed. Its 12 other rates are off twentyfold, and their changes between like cases by 106%, which missed. The worst are its only two of transition metals: Ti(NMe2)4 with NH3 is ten million times too slow, for no known reason, and Fe(CO)4 with H2, which changes spin, 20,000 times too fast. Its 20 activation energies are off by 7 kJ/mol (42%), which missed. In that order CCSD(T), which lacks that Ti case, is off by 6%, 16%, elevenfold, eightfold and 21%. Four more cases have no calculated rate. Nearly all the rates are of silanes and germanes, and none is of Mo, W, Ru, Rh or Ir, nor of an exchange between centres, a silylation, an addition to an oxo or a transfer of O.", "In 47 random cases with a rate, most of them small, a separate search from other random starts gave one over ten times higher in 1 (2%), by 300,000 times, and over ten times lower in 2.", "DFT refines only the potential's lowest saddle for a stage, unless that fails. "], "molecules": {"InH(CH3)2": {"spin": "singlet", "reacting_bonds": ["In–C 2.15 Å, order 1.02"], "charges_e": ["In +0.55"], "dipole_D": 0.66, "symmetry_number": 2}, "BH3": {"spin": "singlet", "reacting_bonds": ["B–H 1.20 Å, order 0.98"], "charges_e": ["B +0.18"], "dipole_D": 0.0, "symmetry_number": 6}, "InH2(CH3)": {"spin": "singlet", "reacting_bonds": ["In–H 1.73 Å, order 0.94"], "charges_e": ["In +0.50"], "dipole_D": 0.74, "symmetry_number": 2}, "BH2CH3": {"spin": "singlet", "reacting_bonds": ["B–C 1.56 Å, order 1.16"], "charges_e": ["B +0.18"], "dipole_D": 0.71, "symmetry_number": 1}}, "reaction_enthalpy_at_298_K_kJ_mol": {"ωB97M-V": -37.1, "PW6B95-D3(BJ)": -37.1, "PBE0-D3(BJ)": -39.6, "r²SCAN-D4": -40.0, "CCSD(T)": -27.1, "range": "12.9 kJ/mol, 36% of their mean size", "signs": "agree"}, "of_which_zero_point_kJ_mol": 0.1, "reaction_entropy_at_298_K_J_mol_K": 17.0, "ωB97M-V_reaction_free_energy_at_1_bar_kJ_mol": {"100 °C": -43.8, "200 °C": -46.0, "300 °C": -48.2, "400 °C": -50.5}, "paths": [{"whole_spin": "singlet", "tries": 64, "path": "The lowest found. A lower one may exist.", "stages": [{"no_barrier": "On the potential the free reactants can fall together into an intermediate with both the old and the new bonds with no barrier. ωB97X-D3(BJ) single points at 26 places on that approach, from +2 to -134 kJ/mol over those molecules in their lowest spins, show none over 4 kJ/mol, though one between two of them wouldn't show, and that functional and basis tend to bind more than ωB97M-V does."}, {"no_barrier": "On the potential the free products can fall together into an intermediate with both the old and the new bonds with no barrier. ωB97X-D3(BJ) single points at 20 places on that approach, from +2 to -102 kJ/mol over those molecules in their lowest spins, show none over 4 kJ/mol, though one between two of them wouldn't show, and that functional and basis tend to bind more than ωB97M-V does."}], "lowest_complexes_found": [{"what": "the reactants' complex", "enthalpy_over_the_free_reactants_at_298_K_kJ_mol": {"ωB97M-V": -139.0, "PW6B95-D3(BJ)": -149.9, "PBE0-D3(BJ)": -156.8, "r²SCAN-D4": -157.0, "range": "18.0 kJ/mol, 12% of their mean size", "signs": "agree"}, "entropy_at_298_K_J_mol_K": -143.7, "parting": ["In–C 2.12 Å, order 1.10", "B–H 1.28 Å, order 0.65"], "forming": ["In–H 1.99 Å, order 0.30", "B–C 3.74 Å, order 0.00"], "other_bonds_between_the_two": ["In–B 2.41 Å, order 0.31", "H–B 1.28 Å, order 0.65"], "charge_on_the_first_reactants_atoms_e": 0.31}, {"what": "the products' complex", "enthalpy_over_the_free_reactants_at_298_K_kJ_mol": {"ωB97M-V": -140.1, "PW6B95-D3(BJ)": -149.7, "PBE0-D3(BJ)": -159.0, "r²SCAN-D4": -157.9, "range": "18.9 kJ/mol, 12% of their mean size", "signs": "agree"}, "entropy_at_298_K_J_mol_K": -153.9, "parting": ["In–C 3.54 Å, order 0.00", "B–H 1.30 Å, order 0.61"], "forming": ["In–H 1.96 Å, order 0.34", "B–C 1.60 Å, order 1.15"], "other_bonds_between_the_two": ["In–B 2.41 Å, order 0.32", "In–H 1.96 Å, order 0.34"], "charge_on_the_first_reactants_atoms_e": 0.23}, {"what": "an intermediate with both the old and the new bonds", "enthalpy_over_the_free_reactants_at_298_K_kJ_mol": {"ωB97M-V": -111.3, "PW6B95-D3(BJ)": -119.8, "PBE0-D3(BJ)": -128.2, "r²SCAN-D4": -129.0, "range": "17.7 kJ/mol, 14% of their mean size", "signs": "agree"}, "entropy_at_298_K_J_mol_K": -151.1, "parting": ["In–C 2.51 Å, order 0.25", "B–H 1.32 Å, order 0.56"], "forming": ["In–H 1.90 Å, order 0.38", "B–C 1.67 Å, order 0.94"], "other_bonds_between_the_two": ["In–B 2.43 Å, order 0.28"], "charge_on_the_first_reactants_atoms_e": 0.3}]}], "rates": {"no_saddle": "The methods enter only by the reaction's free energy, so their agreement says nothing of the rate's error.", "°C": [100, 200, 300, 400], "log10_rate_constant_cm3_per_molecule_and_s": {"hard spheres": [-9.2, -9.2, -9.1, -9.1]}, "ωB97M-V_log10_chance_per_collision": [0.0, 0.0, 0.0, 0.0], "ωB97M-V_limited_at_300_°C_by": "the reactants' meeting, so this is only a ceiling, and the need to line up can make the real rate far lower"}, "run_times": ["search over shapes, conformers and spins, with the learned potential OrbMol-v2, 4 runs (4 to 10 atoms): 12 to 23 s each on 4 vCPUs (AMD EPYC, Intel Xeon).", "ωB97X-D3(BJ) relaxations and vibrations, and single points in four functionals, in PySCF, 4 runs (4 to 10 atoms): 14 to 175 s each on 4 vCPUs (AMD EPYC, Intel Xeon).", "search for a reaction's path, with the learned potential OrbMol-v2 (14 atoms): 327 s on 16 vCPUs (Intel Xeon).", "ωB97X-D3(BJ) single points along a path, in PySCF, 2 runs (14 atoms): 76 to 133 s each on 8 vCPUs (AMD EPYC).", "ωB97X-D3(BJ) relaxation of a complex, its vibrations, and single points in four functionals, in PySCF, 3 runs (14 atoms): 232 to 288 s each on 8 vCPUs (AMD EPYC, Intel Xeon).", "CCSD(T) in a triple-zeta basis, and MP2 in that and a quadruple-zeta one, in PySCF (10 atoms): 217 s on 8 vCPUs (AMD EPYC).", "CCSD(T) in a triple-zeta basis, and MP2 in that and a quadruple-zeta one, in PySCF, 3 runs (4 to 7 atoms): 5 to 47 s each on 4 vCPUs (AMD EPYC)."]}